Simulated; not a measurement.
{"series": "Adsorption of the chlorosilanes on GaN(0001), with H on three in four of the top Ga atoms", "what_changes": "the number of Cl", "about": "These values are gathered from the members' own records, and the series may have further members that aren't given here. A pair of members is compared in the methods that have both. The methods disagree on it if two put it in opposite orders, each by more than any stated margin, and it's otherwise too close to tell if one is within that margin. Signs are counted likewise. A percentage is null where the mean size is within the margin. Agreement between methods doesn't show that they're right.", "quantities": [{"quantity": "adsorption energy, in eV", "methods_and_checks": ["Plane-wave PAW DFT, with one adsorbate in a periodic slab's cell. A learned potential proposed the poses, r²SCAN+rVV10 relaxed the best, and the other functionals took its lowest structure, which they relaxed again on metals and left as it was elsewhere, so another form may be lower in them. Each value is for the lowest structure found in which the adsorbate stays whole, counted from the clean slab and the free adsorbate, and is negative for binding. A member that reacted in every start, or in effect in its lowest structure, is missing. Reactions weren't searched for and no barrier was calculated, so a member with no remark on a lower product may be only metastable too. Members can also differ in their cell, as each one's coverage shows, and unlike surfaces in their slab's thickness and in how fully they're ended."], "members": [{"member": "SiH4", "note": "1.0 per nm²; H partly bonded to the surface's Ga at 1.88 Å; its class is unchecked against measurements", "r²SCAN+rVV10": -0.62, "rev-vdW-DF2": -0.54, "RPBE-D3": -0.51, "HSE06-D3": -0.7, "ωB97M-V": -0.64}, {"member": "SiH2Cl2", "note": "1.0 per nm²; Cl bonded to the surface's Ga at 2.63 Å; the search also met a lower product of a reaction, at -1.24 eV in r²SCAN+rVV10; its class is unchecked against measurements", "r²SCAN+rVV10": -0.77, "rev-vdW-DF2": -0.63, "RPBE-D3": -0.58, "HSE06-D3": -0.88, "ωB97M-V": -0.82}, {"member": "SiCl4", "note": "1.0 per nm²; Cl partly bonded to the surface's Ga at 2.70 Å; the search also met a lower product of a reaction, at -1.54 eV in r²SCAN+rVV10; its class is unchecked against measurements", "r²SCAN+rVV10": -0.77, "rev-vdW-DF2": -0.59, "RPBE-D3": -0.56, "HSE06-D3": -0.91, "ωB97M-V": -0.88}], "agreement": {"margin": 0.05, "all methods": {"on_each_member's_sign": {"agree": 3, "disagree": 0}, "on_each_pair's_order": {"agree": 1, "disagree": 0, "too_close_to_tell": 2}}, "rev-vdW-DF2 against r²SCAN+rVV10": {"on_each_member's_sign": {"agree": 3, "disagree": 0}, "on_each_pair's_order": {"agree": 1, "disagree": 0, "too_close_to_tell": 2}, "mean_difference": 0.133, "mean_absolute_difference_as_percent_of_the_mean_size": 18.5, "mean_absolute_difference_in_changes_between_members_as_percent_of_their_mean_size": 66.7}, "RPBE-D3 against r²SCAN+rVV10": {"on_each_member's_sign": {"agree": 3, "disagree": 0}, "on_each_pair's_order": {"agree": 1, "disagree": 0, "too_close_to_tell": 2}, "mean_difference": 0.17, "mean_absolute_difference_as_percent_of_the_mean_size": 23.6, "mean_absolute_difference_in_changes_between_members_as_percent_of_their_mean_size": 66.7}, "HSE06-D3 against r²SCAN+rVV10": {"on_each_member's_sign": {"agree": 3, "disagree": 0}, "on_each_pair's_order": {"agree": 2, "disagree": 0, "too_close_to_tell": 1}, "mean_difference": -0.11, "mean_absolute_difference_as_percent_of_the_mean_size": 15.3, "mean_absolute_difference_in_changes_between_members_as_percent_of_their_mean_size": 40.0}, "ωB97M-V against r²SCAN+rVV10": {"on_each_member's_sign": {"agree": 3, "disagree": 0}, "on_each_pair's_order": {"agree": 2, "disagree": 0, "too_close_to_tell": 1}, "mean_difference": -0.06, "mean_absolute_difference_as_percent_of_the_mean_size": 8.3, "mean_absolute_difference_in_changes_between_members_as_percent_of_their_mean_size": 60.0}}}]}